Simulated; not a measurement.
{"material": "Pm-3m VTc(111) on R-3m Ca₂PI(0001)", "family": "metals on semiconductors and insulators", "design": {"substrate": "Ca2PI", "film": "VTc", "fit": 1}, "method": "One abrupt interface between two stoichiometric slabs in vacuum, at 0 K, with the film strained to the substrate. Indices are on the axes of each space group's standard setting. Each crystal was relaxed beforehand in r²SCAN+rVV10 in VASP. The learned potential PET-MAD ranked its faces and endings, and with D3 chose the arrangement, and but for magnetic metals and some other magnets set the film's thinning and inner displacements and each slab's far face, which DFT holds as they are. r²SCAN+rVV10 in our DFT code (PAW, 480 eV, dipole correction) relaxed up to 6 Å on each side of the interface, and the same atoms of each slab alone, for up to three pairs of endings. The values are those of the pair with the highest work of separation less the cost of its two cuts, which is the potential's less what the bare slabs gain in DFT. Band edges are those of the unstrained bulk crystals in HSE06, plus any spin–orbit shift from r²SCAN in VASP, lined up by the atoms' potentials in each slab's middle, and followed to the interface along any field there.", "check_against_measurements": {"summary": "The barriers were compared with published measurements on 249 pairs, whatever face was measured and with a pair's two barriers related by its measured gap, and were 0.45 eV off for electrons and 0.53 for holes (root mean square), with the largest misses on wide gaps. Their differences between two substrates under one metal beat predicting none, though for electrons only narrowly without the gaps of over 5 eV, but those between two metals on one substrate didn't: they were 0.44 eV off against 0.38, though 70% of those measured at 0.2 eV or more had the right sign. The works were compared with those of 62 pairs, mostly from liquid drops on ceramics or glass and then raised by 28% (the median by which the solid metals' calculated surface energies exceed their liquids' measured surface tensions), and were 0.76 J/m² too high on average, most of all on nitrides, SiC and diamond, and their differences were worse than predicting none (1.04 against 0.54 J/m²). The dipole is unchecked. Where two metals' barriers were calculated to differ by 0.65 eV or more, the measured difference was typically a third of that, so a ranking of metals is the calculation's, and may not hold in real contacts. The 25 electron barriers that were calculated at 0.6 eV or less, with 1.5 eV or more for holes, were 0.5 eV too low on average. About a fifth of the library was added after this comparison: most of its magnets, ordered alloys and semimetals, every crystal of over 24 atoms, and those with Pr, Nd or a noble gas. Eleven electron barriers with those metals, seven of them Cr's, were then 0.77 eV off, or 0.43 without Cr on BN, which was 2.2 eV too low. Three more were stopped unfinished.", "properties": {"electron barrier": {"bar": "missed, with an error in a change of substrate of 0.63 eV, against a bar of 0.40 and 1.31 for predicting no change", "least_change_taken_as_resolved": "0.65 eV"}, "hole barrier": {"bar": "missed, with an error in a change of substrate of 0.80 eV, against a bar of 0.40 and 1.71 for predicting no change", "least_change_taken_as_resolved": "0.8 eV"}}, "failed": {"a barrier's change between two metals on one substrate": "an error of 0.44 eV, against a bar of 0.40 and 0.38 for predicting no change", "work of separation": "an error in a change of 1.04 J/m², against a bar of 0.45 and 0.54 for predicting no change"}}, "known_limit": "Against measurements of liquid metals on crystals with a gap, this method's works of separation did worse than predicting no change. They are those of ideal, clean faces, and can be many times the measured ones, above all on diamond, SiC and nitrides. Our DFT code often warns that a k-mesh, which is shifted off Γ, lacks the crystal's symmetry. For 107 bulk crystals with that warning, the HSE06 gaps were within 0.1 eV of VASP's. Its effect on the slabs is untested.", "warnings": ["Nothing tests how far the two crystals would react in time, or whether this interface could be grown. Other faces, endings or oxygen contents can give very different values."], "caution": "Some of these results are doubtful; see the notes after them.", "substrate": {"formula": "Ca2PI", "space_group": "R-3m", "lattice_lengths_A": [4.289, 4.289, 22.14], "face": "(0001)", "cells_in_the_ending": 2, "outer_planes_before_relaxing": "I, Ca₂ at 2.3 Å", "on_the_relaxed_bare_face": "each element's outermost atom lies at a depth of 0.0 Å for I, 2.1 Å for Ca and 3.4 Å for P", "hse06_gap_eV": 2.32, "r2scan_rvv10_gap_without_spin_orbit_coupling_eV": 1.91, "spin_orbit_coupling_included": true, "bare_ionisation_energy_eV": 5.37, "bare_electron_affinity_eV": 3.05}, "film": {"formula": "VTc", "space_group": "Pm-3m", "lattice_lengths_A": [3.003, 3.003, 3.003], "face": "(111)", "cells_in_the_ending": 1, "outer_planes_before_relaxing": "Tc, V at 0.9 Å, Tc at 1.7 Å, V at 2.6 Å", "on_the_relaxed_bare_face": "each element's outermost atom lies at a depth of 0.0 Å for Tc and 0.7 Å for V", "note": "The lattice lengths are the unstrained crystal's, and the bare levels the strained film's.", "bare_work_function_eV": 4.22}, "fit": "2 cells of VTc(111) on 2 of Ca₂PI(0001), with [10-1] along [11-20], in 31.9 Å² and 52 atoms; the film is strained by +1.0% and +1.0% in the plane and −0.8% along its normal", "values": {"electron_barrier_eV": 1.32, "hole_barrier_eV": 1.0, "work_of_separation_J_per_m2": 0.9, "shortest_distance_across_A": 2.81, "interface_dipole_eV": -0.14}, "standard_errors": {}, "definitions": {"electron_barrier_eV": "The substrate's conduction edge less the Fermi level.", "hole_barrier_eV": "The Fermi level less the substrate's valence edge.", "work_of_separation_J_per_m2": "The energy to part the interface into two relaxed slabs, with the film still strained.", "shortest_distance_across_A": "The shortest distance between an atom of the substrate and one of the film.", "interface_dipole_eV": "How far joining raises the film's levels against the substrate's, from where a common vacuum level puts them."}, "search": ["the learned potential PET-MAD, with D3's dispersion, relaxed 32 placings of 2 pairs of endings, and has a work of separation of 0.88 J/m² for this one", "Ca₂PI(0001) is made neutral by a partly filled outer plane, and ends, before relaxing and in 2 cells of its face, in I, Ca₂ at 2.3 Å", "VTc ends, before relaxing and in one cell of its face, in Tc, V at 0.9 Å, Tc at 1.7 Å, V at 2.6 Å"], "other_endings": ["in the same DFT with VTc ending in V, Tc at 0.9 Å, V at 1.7 Å, Tc at 2.6 Å, which ranks 0.31 J/m² behind: electron barrier 0.80 eV, hole barrier 1.52 eV, dipole +0.18 eV and work of separation 0.60 J/m², with a bare work function of 4.03 eV for VTc and Tc–I nearest across (its joined cell's furthest atom, of I, moved 0.55 Å)"], "bonding": "shortest distance across 2.81 Å (Tc–I, the film's atom first); contacts within 1.17 times their covalent radii and 0.7 Å of both atoms' shortest: Tc–I 12.6 per nm² at 2.81–2.90 Å, V–I 9.4 per nm² at 3.19–3.20 Å, V–Ca 3.1 per nm² at 3.76 Å", "structure": {"cell_A": [[-2.145, 3.714, 0.0], [-6.434, -3.714, 0.0], [0.0, 0.0, 48.0]], "symbols": "I Ca Ca P P Ca Ca I I Ca Ca P P Ca Ca I I Ca Ca P P Ca Ca I V Tc V Tc V Tc V Tc V Tc V Tc V Tc V Tc V Tc V Tc V Tc V Tc V Tc V Tc", "substrate_atoms": 24, "positions_from_the_learned_potential_A": [[-2.27, 1.16, 7.34], [-4.18, 0.06, 9.56], [-2.28, 3.63, 9.38], [-4.3, 2.47, 11.0], [-6.43, -1.24, 10.77], [-6.49, 1.2, 12.25], [-2.1, 1.26, 12.32], [-0.0, -0.0, 14.56], [-4.29, -0.0, 14.56], [-2.14, -1.24, 16.84], [-6.43, -1.24, 16.84], [-2.14, 1.24, 18.25], [-4.29, -2.48, 18.25], [-4.29, -0.0, 19.66], [-0.0, -0.0, 19.66], [-6.43, -1.24, 21.94], [-2.14, -1.24, 21.94], [-2.09, 1.27, 24.25], [-6.48, 1.21, 24.17], [-6.42, -3.7, 25.68], [-4.3, -0.0, 25.51], [-2.26, -1.3, 26.94], [-6.32, -1.17, 27.1], [-2.16, 1.23, 28.78], [-6.45, -1.24, 40.66], [-0.02, -0.0, 39.93], [-2.16, 1.23, 39.24], [-6.45, -1.24, 38.33], [-0.02, -0.0, 37.44], [-2.16, 1.23, 36.62], [-6.45, -1.24, 35.76], [-0.02, -0.01, 34.92], [-2.17, 1.23, 34.04], [-6.44, -1.24, 33.21], [-0.02, -0.0, 32.33], [-2.15, 1.24, 31.57], [-6.42, -1.23, 30.68], [-6.41, -3.7, 29.97], [-2.16, -1.24, 40.66], [-4.31, -0.0, 39.93], [-4.31, -2.48, 39.24], [-2.16, -1.24, 38.33], [-4.31, -0.0, 37.44], [-4.31, -2.48, 36.62], [-2.16, -1.24, 35.76], [-4.31, -0.0, 34.92], [-4.31, -2.48, 34.04], [-2.17, -1.25, 33.19], [-4.31, -0.0, 32.31], [-4.32, -2.49, 31.49], [-2.2, -1.27, 30.68], [-4.33, -0.02, 29.97]], "relaxed_positions_A": [[-2.27, 1.16, 7.34], [-4.18, 0.06, 9.56], [-2.28, 3.63, 9.38], [-4.3, 2.47, 11.0], [-6.43, -1.24, 10.77], [-6.49, 1.2, 12.25], [-2.1, 1.26, 12.32], [0.0, 0.0, 14.56], [-4.29, 0.0, 14.56], [-2.14, -1.24, 16.84], [-6.43, -1.24, 16.84], [-2.14, 1.24, 18.25], [-4.29, -2.48, 18.25], [-4.29, 0.0, 19.66], [0.0, 0.0, 19.66], [-6.43, -1.24, 21.94], [-2.14, -1.24, 21.94], [-2.1, 1.27, 24.2], [-6.46, 1.23, 24.14], [-6.4, -3.7, 25.6], [-4.29, 0.0, 25.51], [-2.19, -1.26, 26.89], [-6.34, -1.19, 27.02], [-2.15, 1.24, 28.77], [-6.48, -1.26, 40.79], [-0.05, -0.03, 40.06], [-2.19, 1.21, 39.37], [-6.48, -1.26, 38.46], [-0.05, -0.02, 37.57], [-2.19, 1.21, 36.75], [-6.48, -1.26, 35.89], [-0.04, -0.02, 35.03], [-2.19, 1.22, 34.17], [-6.47, -1.26, 33.33], [-0.03, -0.01, 32.45], [-2.17, 1.23, 31.67], [-6.43, -1.23, 30.78], [-6.41, -3.7, 30.06], [-2.19, -1.26, 40.79], [-4.34, -0.03, 40.06], [-4.34, -2.5, 39.37], [-2.19, -1.26, 38.46], [-4.34, -0.02, 37.57], [-4.34, -2.5, 36.75], [-2.2, -1.26, 35.89], [-4.33, -0.02, 35.03], [-4.33, -2.49, 34.15], [-2.18, -1.26, 33.32], [-4.32, -0.02, 32.41], [-4.32, -2.49, 31.63], [-2.21, -1.27, 30.75], [-4.34, -0.03, 30.04]], "largest_force_eV_per_A": 0.061}, "notes_on_the_results": {"warnings": ["Ca₂PI's bare levels, and so the dipole, are those of its partly filled plane, and may be far from a real surface's. So may the line-up, where the crystals hardly bond."]}, "run_times": ["structure search with the learned potential PET-MAD and D3 (52 atoms): 137 s on 16 vCPUs (AMD EPYC).", "r²SCAN+rVV10 potentials and edges of a bulk crystal in our DFT code (4 atoms): 6 s on 16 vCPUs (AMD EPYC).", "HSE06 band edges of a bulk crystal in our DFT code (4 atoms): 7 s on 16 vCPUs (AMD EPYC).", "r²SCAN+rVV10 relaxation of a slab in our DFT code, 5 runs (24 to 52 atoms): 41 to 183 s each on 16 vCPUs (AMD EPYC, Intel Xeon).", "r²SCAN+rVV10 single point of a slab in our DFT code, 5 runs (24 to 52 atoms): 30 to 177 s each on 16 vCPUs (AMD EPYC, Intel Xeon)."]}